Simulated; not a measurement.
{"material": "amorphous Si₆₈Al₂₆Sc₆ oxynitride with 35% N", "family": "silicate, aluminate and oxynitride glasses", "design": {"Al": 26, "Mg": 0, "Sr": 0, "La": 0, "Y": 0, "Sc": 6, "Ta": 0, "Ti": 0, "nitrogen": 35}, "nominal_atomic_percent": {"Si": 26.5, "Al": 10.13, "Sc": 2.34, "O": 39.67, "N": 21.36}, "method": "One small cell of this glass, which a learned potential quenched from the melt. r²SCAN in the DFT code relaxed the atoms without spin, in a cell whose volume the potential had set, and HSE06 was run on the result. A gap lies between a cell's highest filled and lowest empty levels at Γ, so tail and defect states count. The formation energy is from the elements' crystals and O₂ and N₂ molecules, with no correction. The quench is many orders of magnitude faster than any real melt's, and the glass has no hydrogen or pores, so a deposited film may be denser or lighter. This composition may crystallise, unmix or lose nitrogen when it is really melted.", "check_against_measurements": "None of these values has been checked against measurements.", "atoms_in_the_cell": {"Al": 8, "N": 18, "O": 32, "Sc": 2, "Si": 22}, "shows_crystalline_order": false, "formation_energy_ev_per_atom": -2.258, "r2scan_gap_ev": 2.908, "hse06_gap_ev": 3.975, "relaxation": {"converged": true, "steps": 5, "energy_change_ev": -0.12, "largest_force_left_ev_per_angstrom": 0.037}, "structure_from_the_learned_potential": {"cubic_cell_side_angstrom": 10.065, "positions_angstrom": {"Al": [[5.362, 0.703, 3.526], [6.459, 4.116, 0.042], [3.803, 8.727, 9.979], [1.3, 5.504, 2.421], [7.733, 8.653, 3.985], [2.02, 3.039, 9.516], [0.753, 3.134, 4.823], [3.841, 1.911, 7.988]], "N": [[5.218, 0.616, 7.72], [0.091, 9.663, 7.69], [3.712, 2.499, 9.783], [2.151, 9.462, 9.684], [2.871, 9.816, 6.825], [1.27, 6.664, 3.879], [0.532, 3.571, 0.469], [9.685, 9.14, 0.517], [8.05, 4.581, 0.737], [0.04, 6.237, 1.224], [1.111, 9.318, 4.893], [5.515, 4.946, 1.757], [9.705, 5.42, 8.474], [9.899, 7.205, 6.279], [5.211, 5.551, 5.968], [0.827, 4.661, 5.828], [5.119, 2.055, 2.241], [6.358, 2.225, 9.763]], "O": [[0.93, 3.641, 3.065], [4.641, 7.575, 1.071], [7.689, 7.405, 1.43], [3.828, 0.294, 4.314], [2.009, 4.255, 8.28], [7.763, 1.424, 7.367], [8.968, 2.577, 5.095], [4.813, 0.042, 0.575], [9.025, 5.461, 4.073], [7.201, 3.802, 6.572], [4.426, 8.217, 8.444], [7.511, 9.912, 9.296], [4.306, 3.794, 4.069], [9.377, 8.324, 3.024], [5.07, 8.319, 5.872], [2.884, 5.622, 1.754], [8.546, 7.767, 8.686], [6.943, 3.733, 3.5], [8.909, 2.157, 2.578], [9.748, 3.01, 7.49], [4.452, 6.738, 3.605], [1.057, 1.237, 1.536], [6.476, 9.427, 2.921], [6.772, 1.392, 4.377], [1.781, 1.81, 5.171], [1.719, 8.851, 2.217], [1.952, 1.662, 8.244], [5.944, 4.95, 8.654], [8.507, 9.345, 5.372], [7.492, 6.325, 6.962], [4.077, 3.08, 6.679], [6.863, 7.138, 4.261]], "Sc": [[7.715, 5.536, 2.542], [6.402, 8.866, 1.007]], "Si": [[4.34, 6.22, 2.019], [7.867, 2.399, 3.82], [1.735, 0.037, 8.126], [0.992, 8.282, 3.566], [8.94, 6.653, 7.6], [8.39, 2.722, 6.703], [5.374, 6.997, 4.935], [1.167, 9.764, 0.968], [9.915, 8.942, 6.065], [5.375, 3.602, 2.81], [0.267, 2.64, 1.853], [2.458, 0.335, 5.203], [9.038, 9.257, 8.987], [4.366, 4.16, 5.607], [9.3, 7.71, 1.399], [0.634, 4.394, 7.498], [6.652, 1.094, 8.515], [0.173, 6.018, 5.02], [4.489, 9.208, 7.164], [9.552, 4.951, 0.12], [6.441, 5.147, 7.161], [4.921, 1.749, 0.569]]}}, "structure_relaxed_by_dft": {"cubic_cell_side_angstrom": 10.065, "positions_angstrom": {"Al": [[5.352, 0.713, 3.535], [6.423, 4.109, 0.018], [3.807, 8.723, 9.966], [1.286, 5.517, 2.416], [7.746, 8.66, 3.985], [2.008, 3.038, 9.533], [0.757, 3.133, 4.83], [3.86, 1.953, 8.015]], "N": [[5.202, 0.621, 7.725], [0.093, 9.653, 7.697], [3.705, 2.522, 9.812], [2.171, 9.477, 9.684], [2.869, 9.795, 6.822], [1.299, 6.671, 3.879], [0.513, 3.561, 0.47], [9.693, 9.142, 0.515], [8.014, 4.592, 0.694], [10.06, 6.217, 1.245], [1.104, 9.319, 4.886], [5.483, 4.937, 1.739], [9.701, 5.386, 8.464], [9.886, 7.199, 6.274], [5.236, 5.553, 5.954], [0.853, 4.666, 5.822], [5.118, 2.05, 2.245], [6.335, 2.217, 9.743]], "O": [[0.929, 3.625, 3.069], [4.627, 7.575, 1.079], [7.677, 7.427, 1.431], [3.817, 0.292, 4.308], [2.028, 4.232, 8.272], [7.767, 1.428, 7.366], [8.952, 2.607, 5.098], [4.829, 0.03, 0.568], [9.043, 5.479, 4.048], [7.232, 3.831, 6.644], [4.457, 8.213, 8.447], [7.505, 9.89, 9.276], [4.287, 3.815, 4.062], [9.387, 8.323, 3.017], [5.063, 8.314, 5.866], [2.867, 5.634, 1.738], [8.576, 7.734, 8.714], [6.929, 3.733, 3.495], [8.892, 2.166, 2.583], [9.787, 2.992, 7.467], [4.447, 6.74, 3.609], [1.054, 1.23, 1.551], [6.485, 9.451, 2.914], [6.768, 1.392, 4.393], [1.778, 1.803, 5.174], [1.734, 8.846, 2.209], [1.965, 1.655, 8.238], [5.894, 4.951, 8.649], [8.505, 9.345, 5.384], [7.481, 6.358, 6.987], [4.113, 3.083, 6.662], [6.873, 7.157, 4.272]], "Sc": [[7.729, 5.514, 2.505], [6.377, 8.86, 1.019]], "Si": [[4.326, 6.214, 2.024], [7.857, 2.402, 3.831], [1.746, 0.038, 8.12], [1.006, 8.281, 3.562], [8.95, 6.632, 7.604], [8.402, 2.729, 6.718], [5.389, 7.004, 4.928], [1.178, 9.766, 0.965], [9.917, 8.931, 6.069], [5.364, 3.609, 2.804], [0.261, 2.636, 1.864], [2.46, 0.328, 5.214], [9.034, 9.24, 8.984], [4.415, 4.158, 5.6], [9.285, 7.711, 1.404], [0.658, 4.38, 7.491], [6.647, 1.094, 8.508], [0.185, 6.021, 5.012], [4.488, 9.207, 7.169], [9.536, 4.939, 0.115], [6.439, 5.173, 7.186], [4.91, 1.742, 0.57]]}}, "run_times": ["a learned potential's quench at 7 K/ps in LAMMPS, 4 melts to a run, 4 runs (398 to 403 atoms): 3,384 to 3,485 s each on 4 vCPUs (AMD EPYC).", "a learned potential's quench of 6 small cells in LAMMPS (82 atoms): 400 s on 4 vCPUs (AMD EPYC).", "r²SCAN relaxation, 6 runs (77 to 82 atoms): 23 to 43 s each on 16 vCPUs (Intel Xeon).", "r²SCAN single point, 6 runs (77 to 82 atoms): 6 to 11 s each on 16 vCPUs (Intel Xeon).", "HSE06 single point, 6 runs (77 to 82 atoms): 17 to 23 s each on 16 vCPUs (Intel Xeon)."]}